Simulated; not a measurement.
{"formula": "La4RhInGe4", "space_group": "C2/m", "property": "Bader charges", "method": {"name": "r²SCAN, with Bader's analysis of the density", "program": "our DFT code", "known_error": "In our tests on over 100 crystals, our DFT code's and VASP's mean charges of an element differed by 0.01 e in the median, and by about 0.3 e at most, in perchlorates, where our DFT code's match a calculation with all the electrons."}, "notes": ["Sites are numbered by element in the order of the structure's list, and are given only where an element's atoms differ by 0.05 e or more.", "A Bader charge is not an oxidation state: in a salt it's usually smaller, and in an alloy it also counts how the atoms share the space.", "Our own script averages the atoms' charges, and gives any maximum of the density on a bond between two like atoms of a non-metal or metalloid to those atoms.", "Electrons between the atoms, as in an electride, count as an atom's unless the density has a maximum there."], "caution": "The crystal's structure or ground state is in some doubt; see the notes after the results.", "structure": {"cell": {"a": 21.234, "b": 4.478, "c": 10.824, "beta": 104.93}, "sites": [["La", "4i", 0.2757, 0, 0.1551], ["La", "4i", 0.3685, 0, 0.503], ["La", "4i", 0.3715, 0, 0.8605], ["La", "4i", 0.4603, 0, 0.2299], ["Rh", "4i", 0.2415, 0, 0.601], ["In", "2a", 0, 0, 0], ["In", "2c", 0, 0, 0.5], ["Ge", "4i", 0.0674, 0, 0.286], ["Ge", "4i", 0.1365, 0, 0.6953], ["Ge", "4i", 0.1411, 0, 0.9403], ["Ge", "4i", 0.1989, 0, 0.3582]], "relaxed_in": "r²SCAN", "starting_structure": "a guess, made by putting other elements into another crystal's structure, and relaxing or resizing it with learned potentials"}, "values": {"mean_charges_e": {"La": 1.37, "Rh": -0.87, "In": -0.43, "Ge": -1.05}, "charges_of_unlike_sites_e": {"La1": 1.29, "La2": 1.44, "La3": 1.37, "La4": 1.4, "Ge1": -1.25, "Ge2": -1.04, "Ge3": -1.44, "Ge4": -0.48}, "mean_basin_volumes_Å3": {"La": 23.7, "Rh": 21.7, "In": 30.4, "Ge": 25.4}}, "ground_state": {"method": "r²SCAN", "program": "our DFT code", "energy_above_hull_meV_per_atom": 25, "magnetic_order": "ferromagnetic", "kind_of_order_is_decided_in_this_method": false}, "notes_on_the_results": {"notes": ["The remaining notes are on the crystal's structure and ground state.", "The magnetic order is undecided, since no order with opposed spins was tried. DFT often gives a metal weak moments that the real one lacks, so this one's may not be real."]}, "run_times": {"this_property": ["Our DFT code, r²SCAN single point with Bader charges (20 atoms, 192 k-points, spin-polarised): 2.1 min on 16 vCPUs (AMD EPYC)."]}}